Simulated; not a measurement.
{"formula": "La3ScS6", "space_group": "Pnnm", "property": "Bader charges", "method": {"name": "r²SCAN, with Bader's analysis of the density", "program": "our DFT code", "known_error": "In our tests on over 100 crystals, our DFT code's and VASP's mean charges of an element differed by 0.01 e in the median, and by about 0.3 e at most, in perchlorates, where our DFT code's match a calculation with all the electrons."}, "notes": ["Sites are numbered by element in the order of the structure's list, and are given only where an element's atoms differ by 0.05 e or more.", "A Bader charge is not an oxidation state: in a salt it's usually smaller, and in an alloy it also counts how the atoms share the space.", "Our own script averages the atoms' charges, and gives any maximum of the density on a bond between two like atoms of a non-metal or metalloid to those atoms."], "caution": "The crystal's structure or ground state is in some doubt; see the notes after the results.", "values": {"mean_charges_e": {"La": 1.92, "Sc": 1.89, "S": -1.28}, "charges_of_unlike_sites_e": {"La1": 1.95, "La2": 1.89, "La3": 1.92, "S1": -1.27, "S2": -1.25, "S3": -1.3, "S4": -1.26, "S5": -1.29, "S6": -1.28}, "mean_basin_volumes_Å3": {"La": 20.5, "Sc": 10.3, "S": 27.5}}, "structure": {"cell": {"a": 14.071, "b": 16.805, "c": 4.009}, "sites": [["La", "4g", 0.2466, 0.1012, 0], ["La", "4g", 0.3177, 0.8511, 0], ["La", "4g", 0.453, 0.2834, 0], ["Sc", "2a", 0, 0, 0], ["Sc", "2c", 0, 0.5, 0], ["S", "4g", 0.1046, 0.2468, 0], ["S", "4g", 0.1221, 0.894, 0], ["S", "4g", 0.1818, 0.4794, 0], ["S", "4g", 0.1851, 0.7111, 0], ["S", "4g", 0.4118, 0.5741, 0], ["S", "4g", 0.4791, 0.1008, 0]], "relaxed_in": "r²SCAN", "starting_structure": "a guess, made by putting other elements into another crystal's structure, and relaxing or resizing it with learned potentials"}, "ground_state": {"method": "r²SCAN", "program": "our DFT code", "energy_above_hull_meV_per_atom": 2, "magnetic_order": "none"}, "notes_on_the_results": {"notes": ["The remaining notes are on the crystal's structure and ground state.", "Learned potentials relaxed some other structures of this formula and put them higher, and DFT didn't calculate them, so one may still be lower.", "At its size, the gap in r²SCAN is typically 20 to 40% too narrow, by our tests, and can be under half the real one."]}, "run_times": {"this_property": ["Our DFT code, r²SCAN single point with Bader charges (40 atoms, 60 k-points): 70 s on 16 vCPUs (AMD EPYC)."]}}